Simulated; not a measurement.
{"formula": "LaCuIn2", "space_group": "I4/mmm", "property": "orbital make-up of the electronic states", "method": {"name": "r²SCAN, with Löwdin's projections of the states", "program": "our DFT code", "known_error": "In our tests on 61 crystals, our DFT code and VASP agreed within 0.05 eV on a centre and 1 point on a share nine times in ten, but another choice of orbitals often changes a share by 10 to 60% of itself, and typically moves a centre by 0.1 eV, or by 0.3 for an early metal's d and 0.7 for a metal's p."}, "notes": ["Our DFT code projects the states on free atoms' orbitals, made orthogonal by Löwdin's method, and our own script averages over energy, so counts and shares are approximate.", "A shell's centre is the mean energy of the middle 80% of its filled states, over all its element's atoms, and its marks are the means around their 10% and 90% points. Its count includes its share of the bonds, so a formally empty shell has one too.", "Energies are from the Fermi level, and states are counted down to −12 eV, or −17 for La 5d, In 5s and In 5p. A shell may have gaps between its marks, so its centre is a mean and needn't be a level. Weight in a distant band can pull a mark far out, and the centre too.", "Densities of states are of both spins, and are converged to about 5%, except beside narrow peaks and in dips. Those at the Fermi level are averaged over about 0.1 eV, so beside a steep edge they take in its tail.", "The rest of the states lies in shells that aren't named, such as most elements' outer s, or in no orbital, as between the atoms. Most metals' empty p shells aren't projected on, so their neighbours' counts and shares take in part of that weight.", "The d shell of La is wide enough to take in part of the neighbours' states, so its weight in the filled states and at the Fermi level can be too high.", "The f shell of La is empty in the free atom, so its count is mixed in from other states, and its weight in the filled states and at the Fermi level depends much on the projection.", "These states are calculated without spin–orbit coupling, which would split In 5p."], "values": {"filled_shells": {"La 5d": {"electrons_per_atom": 2.6, "centre_eV": -2.27, "lower_mark_eV": -5.5, "upper_mark_eV": -0.5}, "La 4f": {"electrons_per_atom": 0.1, "centre_eV": -1.6, "lower_mark_eV": -3.8, "upper_mark_eV": -0.1}, "Cu 3d": {"electrons_per_atom": 9.7, "centre_eV": -3.01, "lower_mark_eV": -3.5, "upper_mark_eV": -2.4}, "In 5s": {"electrons_per_atom": 1.2, "centre_eV": -5.25, "lower_mark_eV": -7.2, "upper_mark_eV": -2.1}, "In 5p": {"electrons_per_atom": 1.9, "centre_eV": -2.28, "lower_mark_eV": -5.9, "upper_mark_eV": -0.5}}, "states_at_the_fermi_level_per_eV_per_atom": 0.49, "mean_states_per_eV_per_atom_in_ranges_from_the_fermi_level": {"−1.5 to 0 eV": 0.59, "−0.3 to 0 eV": 0.45, "0 to 0.3 eV": 0.37, "0 to 1.5 eV": 0.47}, "shares_at_the_fermi_level_percent": {"In 5p": 44, "La 5d": 30, "In 5s": 9, "La 4f": 6, "Cu 3d": 4, "the rest": 8}, "states_at_the_fermi_level_per_eV_per_atom_of_its_element": {"La 5d": 0.58, "La 4f": 0.12, "Cu 3d": 0.078, "In 5s": 0.084, "In 5p": 0.43}}, "structure": {"cell": {"a": 4.782, "c": 16.632}, "sites": [["La", "4e", 0, 0, 0.1416], ["Cu", "4d", 0, 0.5, 0.25], ["In", "4c", 0, 0.5, 0], ["In", "4e", 0, 0, 0.3468]], "relaxed_in": "r²SCAN", "starting_structure": "a guess, made by putting other elements into a known structure and scaling its cell"}, "ground_state": {"method": "r²SCAN", "program": "our DFT code", "energy_above_hull_meV_per_atom": 68, "magnetic_order": "none"}, "notes_on_the_results": {"notes": ["Within 1.5 eV of the Fermi level the density of states, per eV and atom and averaged over about 0.1 eV, is highest (0.90) at −0.95 eV. It stays above half of that from −1.63 to −0.53 eV, which reaches beyond those 1.5 eV. Within 1.5 eV of the Fermi level it is lowest (0.27) at −0.35 eV."]}, "run_times": {"this_property": ["Our DFT code, r²SCAN single point with density of states (8 atoms, 8×8×8 k-mesh, 14×14×14 k-mesh for the density of states): 18 s on 16 vCPUs (AMD EPYC)."]}}